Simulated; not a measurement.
{"formula": "La2Rh3Cu7", "space_group": "P2/m", "property": "plasma frequency and Fermi velocity", "method": {"name": "r²SCAN", "program": "The DFT code and BoltzTraP2 26.3.1", "known_error": "In our tests on 28 metals, its plasma frequencies missed the measured ones by 13% in the median and were mostly too high, most of all in the magnets Fe and FeSn, at 1.7 and 2.6 times the measured."}, "notes": ["BoltzTraP2 interpolated the bands from 302 irreducible k-points. The sums over the Fermi surface are at 300 K, without spin–orbit coupling. The plasma frequency is Drude's, unscreened. All electrons are taken to have one mean free path λ, which isn't calculated. Correlations that make electrons heavier are left out."], "structure": {"cell": {"a": 5.088, "b": 4.03, "c": 9.281, "beta": 92.09}, "sites": [["La", "2m", 0.2414, 0, 0.2429], ["Rh", "1b", 0, 0.5, 0], ["Rh", "2n", 0.2585, 0.5, 0.7441], ["Cu", "1e", 0.5, 0.5, 0], ["Cu", "1f", 0, 0.5, 0.5], ["Cu", "1h", 0.5, 0.5, 0.5], ["Cu", "2m", 0.252, 0, 0.574], ["Cu", "2m", 0.2633, 0, 0.9166]], "relaxed_in": "r²SCAN", "starting_structure": "a guess, made by putting other elements into another crystal's structure, and relaxing or resizing it with learned potentials"}, "values": {"plasma_frequency_eV": 3.45, "rms_fermi_velocity_1e5_m_per_s": 4.41, "resistivity_times_mean_free_path_1e-16_ohm_m2": 19.8, "lowest_plasma_frequency_eV": 2.53, "highest_plasma_frequency_eV": 4.47, "resistivity_times_mean_free_path_along_best_axis_1e-16_ohm_m2": 12.6, "resistivity_times_mean_free_path_along_worst_axis_1e-16_ohm_m2": 32.1}, "ground_state": {"method": "r²SCAN", "program": "dft", "energy_above_hull_meV_per_atom": 2, "magnetic_order": "none"}, "notes_on_the_results": {"notes": ["The plasma frequency is 4.47 eV along b, 3.05 at 13° from the normal to the ab plane and 2.53 at 13° from a, with a root mean square of 3.45. On their own k-mesh, these sums have 0.37 states per eV and atom at the Fermi level.", "The resistivity times λ is 12.6 × 10⁻¹⁶ Ω m² along b, 24.2 at 18° from the normal to the ab plane and 32.1 at 18° from a, with a harmonic mean of 19.8."]}, "run_times": {"this_property": ["r²SCAN single point with band energies, 3 runs (12 atoms, 252 k-points): from 8 s (bands at 116 k-points) to 29 s (bands at 320 k-points) on 16 vCPUs (AMD EPYC), summing to 48 s.", "BoltzTraP2, band interpolation and Boltzmann transport, 2 runs (12 atoms, 9 bands): 3 s (116 irreducible k-points) and 4 s (302 irreducible k-points) on 4 vCPUs (Intel Xeon).", "Together these used 13 vCPU-minutes."]}}